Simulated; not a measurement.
{"series": "Paramagnetic pairs with Mg on a site of Al in θ-Al₂O₃, at the charge 0", "what_changes": "its partner (a small v is a vacancy)", "about": "These values are gathered from the members' own records, and the series may have further members that aren't given here. A pair of members is compared in the methods that have both. The methods disagree on it if two put it in opposite orders, each by more than any stated margin, and it's otherwise too close to tell if one is within that margin. Signs are counted likewise. A percentage is null where the mean size is within the margin. Agreement between methods doesn't show that they're right.", "quantities": [{"quantity": "the principal hyperfine coupling of ²⁷Al, for the shell and along the axis where it's largest in HSE06, in MHz", "methods_and_checks": ["These are calculated by DFT in VASP, in HSE06, a dielectric-dependent PBE0, r²SCAN and PBEsol, all at HSE06's static structure, with no spin–orbit coupling. Even in the hybrids, a small isotropic part can be off by tens of per cent or more for that reason, as each record's tests on radicals show. Each cell has one k-point. For the same spin density a coupling goes as 1/S. Against measured couplings, HSE06's median error in size was 7% for nuclei other than transition-metal guests' own, which passed our check, and 39% for those, which missed it: d³ and d⁵ ions were too small, and the d⁷ and d⁸ ions of Co, Ni and Cu too large."], "members": [{"member": "Ga_Al, S = 1/2", "note": "on site 1 of Al's 2 kinds (4 O at a mean 1.77 Å in the crystal) and site 2 of Al's 2 kinds (6 O at a mean 1.93 Å in the crystal)", "HSE06": -23.6, "DD-PBE0": -24.8, "r²SCAN": -19.6, "PBEsol": -14.3}, {"member": "Mg_Al, S = 1", "note": "on site 2 of Al's 2 kinds (6 O at a mean 1.93 Å in the crystal) and site 2 of Al's 2 kinds (6 O at a mean 1.93 Å in the crystal)", "HSE06": -12.2, "DD-PBE0": -12.7, "r²SCAN": -10.5, "PBEsol": -7.78}, {"member": "v_O, S = 1/2", "note": "on site 1 of O's 3 kinds (3 Al at a mean 1.83 Å in the crystal) and site 2 of Al's 2 kinds (6 O at a mean 1.93 Å in the crystal); never the lowest charge", "HSE06": 591.0, "DD-PBE0": 593.0, "r²SCAN": 606.0, "PBEsol": 580.0}], "agreement": {"margin": 1.0, "all methods": {"on_each_member's_sign": {"agree": 3, "disagree": 0}, "on_each_pair's_order": {"agree": 3, "disagree": 0}}, "DD-PBE0 against HSE06": {"on_each_member's_sign": {"agree": 3, "disagree": 0}, "on_each_pair's_order": {"agree": 3, "disagree": 0}, "mean_difference": 0.1, "mean_absolute_difference_as_percent_of_the_mean_size": 0.6, "mean_absolute_difference_in_changes_between_members_as_percent_of_their_mean_size": 0.5}, "r²SCAN against HSE06": {"on_each_member's_sign": {"agree": 3, "disagree": 0}, "on_each_pair's_order": {"agree": 3, "disagree": 0}, "mean_difference": 6.9, "mean_absolute_difference_as_percent_of_the_mean_size": 3.3, "mean_absolute_difference_in_changes_between_members_as_percent_of_their_mean_size": 2.2}, "PBEsol against HSE06": {"on_each_member's_sign": {"agree": 3, "disagree": 0}, "on_each_pair's_order": {"agree": 3, "disagree": 0}, "mean_difference": 0.907, "mean_absolute_difference_as_percent_of_the_mean_size": 3.9, "mean_absolute_difference_in_changes_between_members_as_percent_of_their_mean_size": 3.3}}}, {"quantity": "the principal hyperfine coupling of ¹⁷O, for the shell and along the axis where it's largest in HSE06, in MHz", "methods_and_checks": ["These are calculated by DFT in VASP, in HSE06, a dielectric-dependent PBE0, r²SCAN and PBEsol, all at HSE06's static structure, with no spin–orbit coupling. Even in the hybrids, a small isotropic part can be off by tens of per cent or more for that reason, as each record's tests on radicals show. Each cell has one k-point. For the same spin density a coupling goes as 1/S. Against measured couplings, HSE06's median error in size was 7% for nuclei other than transition-metal guests' own, which passed our check, and 39% for those, which missed it: d³ and d⁵ ions were too small, and the d⁷ and d⁸ ions of Co, Ni and Cu too large."], "members": [{"member": "Ga_Al, S = 1/2", "note": "on site 1 of Al's 2 kinds (4 O at a mean 1.77 Å in the crystal) and site 2 of Al's 2 kinds (6 O at a mean 1.93 Å in the crystal)", "HSE06": -291.0, "DD-PBE0": -317.0, "r²SCAN": -249.0, "PBEsol": -148.0}, {"member": "Mg_Al, S = 1", "note": "on site 2 of Al's 2 kinds (6 O at a mean 1.93 Å in the crystal) and site 2 of Al's 2 kinds (6 O at a mean 1.93 Å in the crystal)", "HSE06": -147.0, "DD-PBE0": -159.0, "r²SCAN": -131.0, "PBEsol": -77.7}, {"member": "v_O, S = 1/2", "note": "on site 1 of O's 3 kinds (3 Al at a mean 1.83 Å in the crystal) and site 2 of Al's 2 kinds (6 O at a mean 1.93 Å in the crystal); never the lowest charge", "HSE06": -45.6, "DD-PBE0": -46.3, "r²SCAN": -47.6, "PBEsol": -43.6}], "agreement": {"margin": 1.0, "all methods": {"on_each_member's_sign": {"agree": 3, "disagree": 0}, "on_each_pair's_order": {"agree": 3, "disagree": 0}}, "DD-PBE0 against HSE06": {"on_each_member's_sign": {"agree": 3, "disagree": 0}, "on_each_pair's_order": {"agree": 3, "disagree": 0}, "mean_difference": -12.9, "mean_absolute_difference_as_percent_of_the_mean_size": 8.0, "mean_absolute_difference_in_changes_between_members_as_percent_of_their_mean_size": 10.3}, "r²SCAN against HSE06": {"on_each_member's_sign": {"agree": 3, "disagree": 0}, "on_each_pair's_order": {"agree": 3, "disagree": 0}, "mean_difference": 18.7, "mean_absolute_difference_as_percent_of_the_mean_size": 12.4, "mean_absolute_difference_in_changes_between_members_as_percent_of_their_mean_size": 17.9}, "PBEsol against HSE06": {"on_each_member's_sign": {"agree": 3, "disagree": 0}, "on_each_pair's_order": {"agree": 3, "disagree": 0}, "mean_difference": 71.4, "mean_absolute_difference_as_percent_of_the_mean_size": 44.3, "mean_absolute_difference_in_changes_between_members_as_percent_of_their_mean_size": 57.5}}}]}